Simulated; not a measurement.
{"series": "Wet etching by HF with H₃PO₄, with 3 further water molecules: Si(OH)₃ bound to a glass's dopant through O", "what_changes": "the group that leaves", "about": "These values are gathered from the members' own records, and the series may have further members that aren't given here. A pair of members is compared in the methods that have both. The methods disagree on it if two put it in opposite orders, each by more than any stated margin, and it's otherwise too close to tell if one is within that margin. Signs are counted likewise. A percentage is null where the mean size is within the margin. Agreement between methods doesn't show that they're right.", "quantities": [{"quantity": "the free-energy barrier at 25 °C, in kJ/mol, as the largest rise from the separate reactants, their complex or an intermediate", "methods_and_checks": ["Each cluster is a free molecule, whose name gives the bond that breaks after a dash, or as atoms 1 and 2 of its SMILES, and one step's rate isn't a film's etch rate. The functionals' values are def2-TZVPD single points by PySCF 2.15.1, in SMD water unless another continuum is named, on B3LYP-D4's structures, which a learned potential proposed, and with B3LYP-D4's vibrations. Any CCSD(T) is Psi4 1.11's DLPNO, with MP2's correction to the basis limit and ωB97M-V's solvation. The separate reactants are the cluster alone, and the etchant with its waters, each at 1 mol/L but for water, which is pure. Every method's barrier is along the path whose top is the lowest found by ωB97M-V, though it may start from a minimum beside that path, and every method's highest free energy is on that same path, which needn't be the lowest by the other methods. These calculations missed their check against measurements. ωB97M-V's barriers are 13 kJ/mol (17%) off on average for molecules in water, and order 49 of 53 clearly different pairs rightly, but its differences are about as far off as the measured ones are large. Against films' etch rates it's 27 kJ/mol (30%) off for Si, Ge and their compounds, and 44 (54%) too low for metals' oxides. It orders only 24 of 35 clear pairs of films rightly, and wrongly makes nitride faster than silica in dilute HF, and Ge slower than Si in H₂O₂.", "The etchant's parts start together, and the cost of bringing them together from a dilute bath is left out."], "members": [{"member": "Si(OH)₃–OSi(OH)₃", "note": "Associative. Its zero leaves out the coming together of HF and H₃PO₄ from a dilute bath, whose free energy is +3 kJ/mol by ωB97M-V at 1 mol/L, from three waters round each.", "ωB97M-V": 59.7, "PBE0-D3(BJ)": 54.4, "r²SCAN-D4": 47.2, "LC-ωPBE-D3(BJ)": 61.7, "ωB97M-V in C-PCM": 64.8}, {"member": "Si(OH)₃–OB(OH)₂", "note": "Associative. Its zero leaves out the coming together of HF and H₃PO₄ from a dilute bath, whose free energy is +3 kJ/mol by ωB97M-V at 1 mol/L, from three waters round each.", "ωB97M-V": 63.9, "PBE0-D3(BJ)": 63.7, "r²SCAN-D4": 53.7, "LC-ωPBE-D3(BJ)": 66.7, "ωB97M-V in C-PCM": 66.9}, {"member": "Si(OH)₃–OB(OH)₃⁻", "note": "Associative. Its zero leaves out the coming together of HF and H₃PO₄ from a dilute bath, whose free energy is +3 kJ/mol by ωB97M-V at 1 mol/L, from three waters round each.", "ωB97M-V": 53.8, "PBE0-D3(BJ)": 62.0, "r²SCAN-D4": 56.4, "LC-ωPBE-D3(BJ)": 60.0, "ωB97M-V in C-PCM": 57.8}, {"member": "Si(OH)₃–OPO(OH)₂", "note": "Associative. Its zero leaves out the coming together of HF and H₃PO₄ from a dilute bath, whose free energy is +3 kJ/mol by ωB97M-V at 1 mol/L, from three waters round each.", "ωB97M-V": 43.5, "PBE0-D3(BJ)": 42.2, "r²SCAN-D4": 38.0, "LC-ωPBE-D3(BJ)": 42.9, "ωB97M-V in C-PCM": 51.4}, {"member": "Si(OH)₃–OAs(OH)₂", "note": "Associative. Its zero leaves out the coming together of HF and H₃PO₄ from a dilute bath, whose free energy is +3 kJ/mol by ωB97M-V at 1 mol/L, from three waters round each.", "ωB97M-V": 52.3, "PBE0-D3(BJ)": 47.3, "r²SCAN-D4": 39.6, "LC-ωPBE-D3(BJ)": 51.0, "ωB97M-V in C-PCM": 53.9}, {"member": "Si(OH)₃–OGe(OH)₃", "note": "Associative. Its zero leaves out the coming together of HF and H₃PO₄ from a dilute bath, whose free energy is +3 kJ/mol by ωB97M-V at 1 mol/L, from three waters round each.", "ωB97M-V": 59.5, "PBE0-D3(BJ)": 53.1, "r²SCAN-D4": 41.8, "LC-ωPBE-D3(BJ)": 59.4, "ωB97M-V in C-PCM": 75.0}], "agreement": {"margin": 4.0, "all methods": {"on_each_member's_sign": {"agree": 6, "disagree": 0}, "on_each_pair's_order": {"agree": 5, "disagree": 4, "too_close_to_tell": 6}}, "PBE0-D3(BJ) against ωB97M-V": {"on_each_member's_sign": {"agree": 6, "disagree": 0}, "on_each_pair's_order": {"agree": 10, "disagree": 2, "too_close_to_tell": 3}, "mean_difference": -1.67, "mean_absolute_difference_as_percent_of_the_mean_size": 7.9, "mean_absolute_difference_in_changes_between_members_as_percent_of_their_mean_size": 70.8}, "r²SCAN-D4 against ωB97M-V": {"on_each_member's_sign": {"agree": 6, "disagree": 0}, "on_each_pair's_order": {"agree": 7, "disagree": 2, "too_close_to_tell": 6}, "mean_difference": -9.33, "mean_absolute_difference_as_percent_of_the_mean_size": 18.4, "mean_absolute_difference_in_changes_between_members_as_percent_of_their_mean_size": 96.5}, "LC-ωPBE-D3(BJ) against ωB97M-V": {"on_each_member's_sign": {"agree": 6, "disagree": 0}, "on_each_pair's_order": {"agree": 11, "disagree": 0, "too_close_to_tell": 4}, "mean_difference": 1.5, "mean_absolute_difference_as_percent_of_the_mean_size": 3.9, "mean_absolute_difference_in_changes_between_members_as_percent_of_their_mean_size": 38.3}, "ωB97M-V in C-PCM against ωB97M-V": {"on_each_member's_sign": {"agree": 6, "disagree": 0}, "on_each_pair's_order": {"agree": 10, "disagree": 1, "too_close_to_tell": 4}, "mean_difference": 6.18, "mean_absolute_difference_as_percent_of_the_mean_size": 11.2, "mean_absolute_difference_in_changes_between_members_as_percent_of_their_mean_size": 65.7}}}, {"quantity": "the path's highest free energy above the separate reactants at 25 °C, in kJ/mol", "methods_and_checks": ["Each cluster is a free molecule, whose name gives the bond that breaks after a dash, or as atoms 1 and 2 of its SMILES, and one step's rate isn't a film's etch rate. The functionals' values are def2-TZVPD single points by PySCF 2.15.1, in SMD water unless another continuum is named, on B3LYP-D4's structures, which a learned potential proposed, and with B3LYP-D4's vibrations. Any CCSD(T) is Psi4 1.11's DLPNO, with MP2's correction to the basis limit and ωB97M-V's solvation. The separate reactants are the cluster alone, and the etchant with its waters, each at 1 mol/L but for water, which is pure. Every method's barrier is along the path whose top is the lowest found by ωB97M-V, though it may start from a minimum beside that path, and every method's highest free energy is on that same path, which needn't be the lowest by the other methods. These calculations missed their check against measurements. ωB97M-V's barriers are 13 kJ/mol (17%) off on average for molecules in water, and order 49 of 53 clearly different pairs rightly, but its differences are about as far off as the measured ones are large. Against films' etch rates it's 27 kJ/mol (30%) off for Si, Ge and their compounds, and 44 (54%) too low for metals' oxides. It orders only 24 of 35 clear pairs of films rightly, and wrongly makes nitride faster than silica in dilute HF, and Ge slower than Si in H₂O₂.", "The etchant's parts start together, and the cost of bringing them together from a dilute bath is left out."], "members": [{"member": "Si(OH)₃–OSi(OH)₃", "ωB97M-V": 59.7, "PBE0-D3(BJ)": 54.4, "r²SCAN-D4": 47.2, "LC-ωPBE-D3(BJ)": 61.7, "ωB97M-V in C-PCM": 64.8}, {"member": "Si(OH)₃–OB(OH)₂", "ωB97M-V": 63.9, "PBE0-D3(BJ)": 63.7, "r²SCAN-D4": 53.7, "LC-ωPBE-D3(BJ)": 66.7, "ωB97M-V in C-PCM": 66.9}, {"member": "Si(OH)₃–OB(OH)₃⁻", "ωB97M-V": 25.1, "PBE0-D3(BJ)": 25.1, "r²SCAN-D4": 15.6, "LC-ωPBE-D3(BJ)": 29.5, "ωB97M-V in C-PCM": 17.1}, {"member": "Si(OH)₃–OPO(OH)₂", "ωB97M-V": 38.1, "PBE0-D3(BJ)": 26.9, "r²SCAN-D4": 19.0, "LC-ωPBE-D3(BJ)": 33.4, "ωB97M-V in C-PCM": 51.4}, {"member": "Si(OH)₃–OAs(OH)₂", "ωB97M-V": 52.3, "PBE0-D3(BJ)": 47.3, "r²SCAN-D4": 39.6, "LC-ωPBE-D3(BJ)": 51.0, "ωB97M-V in C-PCM": 53.9}, {"member": "Si(OH)₃–OGe(OH)₃", "ωB97M-V": 59.5, "PBE0-D3(BJ)": 53.1, "r²SCAN-D4": 41.8, "LC-ωPBE-D3(BJ)": 59.4, "ωB97M-V in C-PCM": 75.0}], "agreement": {"margin": 4.0, "all methods": {"on_each_member's_sign": {"agree": 6, "disagree": 0}, "on_each_pair's_order": {"agree": 9, "disagree": 2, "too_close_to_tell": 4}}, "PBE0-D3(BJ) against ωB97M-V": {"on_each_member's_sign": {"agree": 6, "disagree": 0}, "on_each_pair's_order": {"agree": 13, "disagree": 0, "too_close_to_tell": 2}, "mean_difference": -4.68, "mean_absolute_difference_as_percent_of_the_mean_size": 9.4, "mean_absolute_difference_in_changes_between_members_as_percent_of_their_mean_size": 28.2}, "r²SCAN-D4 against ωB97M-V": {"on_each_member's_sign": {"agree": 6, "disagree": 0}, "on_each_pair's_order": {"agree": 12, "disagree": 0, "too_close_to_tell": 3}, "mean_difference": -13.6, "mean_absolute_difference_as_percent_of_the_mean_size": 27.4, "mean_absolute_difference_in_changes_between_members_as_percent_of_their_mean_size": 26.6}, "LC-ωPBE-D3(BJ) against ωB97M-V": {"on_each_member's_sign": {"agree": 6, "disagree": 0}, "on_each_pair's_order": {"agree": 13, "disagree": 0, "too_close_to_tell": 2}, "mean_difference": 0.517, "mean_absolute_difference_as_percent_of_the_mean_size": 5.1, "mean_absolute_difference_in_changes_between_members_as_percent_of_their_mean_size": 22.5}, "ωB97M-V in C-PCM against ωB97M-V": {"on_each_member's_sign": {"agree": 6, "disagree": 0}, "on_each_pair's_order": {"agree": 11, "disagree": 1, "too_close_to_tell": 3}, "mean_difference": 5.08, "mean_absolute_difference_as_percent_of_the_mean_size": 15.6, "mean_absolute_difference_in_changes_between_members_as_percent_of_their_mean_size": 58.2}}}]}